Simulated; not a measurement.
{"series": "Wet etching by HO₂⁻, as an oxidant, with 4 further water molecules: Si–SiH₃, with OH or SiH₃ on the centre", "what_changes": "the number of SiH₃ groups on the centre", "about": "These values are gathered from the members' own records, and the series may have further members that aren't given here. A pair of members is compared in the methods that have both. The methods disagree on it if two put it in opposite orders, each by more than any stated margin, and it's otherwise too close to tell if one is within that margin. Signs are counted likewise. A percentage is null where the mean size is within the margin. Agreement between methods doesn't show that they're right.", "quantities": [{"quantity": "the free-energy barrier at 25 °C, in kJ/mol, as the largest rise from the separate reactants, their complex or an intermediate", "methods_and_checks": ["Each cluster is a free molecule, whose name gives the bond that breaks after a dash, or as atoms 1 and 2 of its SMILES, and one step's rate isn't a film's etch rate. The functionals' values are def2-TZVPD single points by PySCF 2.15.1, in SMD water unless another continuum is named, on B3LYP-D4's structures, which a learned potential proposed, and with B3LYP-D4's vibrations. Any CCSD(T) is Psi4 1.11's DLPNO, with MP2's correction to the basis limit and ωB97M-V's solvation. The separate reactants are the cluster alone, and the etchant with its waters, each at 1 mol/L but for water, which is pure. Every method's barrier is along the path whose top is the lowest found by ωB97M-V, though it may start from a minimum beside that path, and every method's highest free energy is on that same path, which needn't be the lowest by the other methods. These calculations missed their check against measurements. ωB97M-V's barriers are 13 kJ/mol (17%) off on average for molecules in water, and order 49 of 53 clearly different pairs rightly, but its differences are about as far off as the measured ones are large. Against films' etch rates it's 27 kJ/mol (30%) off for Si, Ge and their compounds, and 44 (54%) too low for metals' oxides. It orders only 24 of 35 clear pairs of films rightly, and wrongly makes nitride faster than silica in dilute HF, and Ge slower than Si in H₂O₂.", "In our oxidations by peroxides, ωB97M-V is on average 14 kJ/mol (about 12% of the barrier) above CCSD(T) at 100 highest saddles whose O–O is over 1.7 Å, by up to 49, but on average level with it at 292 shorter ones. So a barrier with a long O–O is probably too high, and its choice between two mechanisms with unlike O–O lengths is unreliable.", "The products' complex is the lowest oxidised form that was found, which may lie further steps beyond the last saddle."], "members": [{"member": "Si(OH)₃–SiH₃", "note": "Oxidation in several steps.", "ωB97M-V": 45.1, "PBE0-D3(BJ)": 47.1, "r²SCAN-D4": 41.2, "LC-ωPBE-D3(BJ)": 75.6, "ωB97M-V in C-PCM": 45.6}, {"member": "Si(SiH₃)(OH)₂–SiH₃", "note": "Oxidation in several steps.", "ωB97M-V": 31.4, "PBE0-D3(BJ)": 42.0, "r²SCAN-D4": 34.9, "LC-ωPBE-D3(BJ)": 59.3, "ωB97M-V in C-PCM": 28.6}, {"member": "Si(SiH₃)₂(OH)–SiH₃", "note": "Oxidation in several steps.", "ωB97M-V": 39.8, "PBE0-D3(BJ)": 44.3, "r²SCAN-D4": 39.8, "LC-ωPBE-D3(BJ)": 69.0, "ωB97M-V in C-PCM": 35.1}], "agreement": {"margin": 4.0, "all methods": {"on_each_member's_sign": {"agree": 3, "disagree": 0}, "on_each_pair's_order": {"agree": 1, "disagree": 0, "too_close_to_tell": 2}}, "PBE0-D3(BJ) against ωB97M-V": {"on_each_member's_sign": {"agree": 3, "disagree": 0}, "on_each_pair's_order": {"agree": 1, "disagree": 0, "too_close_to_tell": 2}, "mean_difference": 5.7, "mean_absolute_difference_as_percent_of_the_mean_size": 14.7, "mean_absolute_difference_in_changes_between_members_as_percent_of_their_mean_size": 62.8}, "r²SCAN-D4 against ωB97M-V": {"on_each_member's_sign": {"agree": 3, "disagree": 0}, "on_each_pair's_order": {"agree": 2, "disagree": 0, "too_close_to_tell": 1}, "mean_difference": -0.133, "mean_absolute_difference_as_percent_of_the_mean_size": 6.4, "mean_absolute_difference_in_changes_between_members_as_percent_of_their_mean_size": 54.0}, "LC-ωPBE-D3(BJ) against ωB97M-V": {"on_each_member's_sign": {"agree": 3, "disagree": 0}, "on_each_pair's_order": {"agree": 3, "disagree": 0}, "mean_difference": 29.2, "mean_absolute_difference_as_percent_of_the_mean_size": 75.3, "mean_absolute_difference_in_changes_between_members_as_percent_of_their_mean_size": 19.0}, "ωB97M-V in C-PCM against ωB97M-V": {"on_each_member's_sign": {"agree": 3, "disagree": 0}, "on_each_pair's_order": {"agree": 3, "disagree": 0}, "mean_difference": -2.33, "mean_absolute_difference_as_percent_of_the_mean_size": 6.9, "mean_absolute_difference_in_changes_between_members_as_percent_of_their_mean_size": 38.0}}}, {"quantity": "the path's highest free energy above the separate reactants at 25 °C, in kJ/mol", "methods_and_checks": ["Each cluster is a free molecule, whose name gives the bond that breaks after a dash, or as atoms 1 and 2 of its SMILES, and one step's rate isn't a film's etch rate. The functionals' values are def2-TZVPD single points by PySCF 2.15.1, in SMD water unless another continuum is named, on B3LYP-D4's structures, which a learned potential proposed, and with B3LYP-D4's vibrations. Any CCSD(T) is Psi4 1.11's DLPNO, with MP2's correction to the basis limit and ωB97M-V's solvation. The separate reactants are the cluster alone, and the etchant with its waters, each at 1 mol/L but for water, which is pure. Every method's barrier is along the path whose top is the lowest found by ωB97M-V, though it may start from a minimum beside that path, and every method's highest free energy is on that same path, which needn't be the lowest by the other methods. These calculations missed their check against measurements. ωB97M-V's barriers are 13 kJ/mol (17%) off on average for molecules in water, and order 49 of 53 clearly different pairs rightly, but its differences are about as far off as the measured ones are large. Against films' etch rates it's 27 kJ/mol (30%) off for Si, Ge and their compounds, and 44 (54%) too low for metals' oxides. It orders only 24 of 35 clear pairs of films rightly, and wrongly makes nitride faster than silica in dilute HF, and Ge slower than Si in H₂O₂.", "In our oxidations by peroxides, ωB97M-V is on average 14 kJ/mol (about 12% of the barrier) above CCSD(T) at 100 highest saddles whose O–O is over 1.7 Å, by up to 49, but on average level with it at 292 shorter ones. So a barrier with a long O–O is probably too high, and its choice between two mechanisms with unlike O–O lengths is unreliable.", "The products' complex is the lowest oxidised form that was found, which may lie further steps beyond the last saddle."], "members": [{"member": "Si(OH)₃–SiH₃", "ωB97M-V": 45.1, "PBE0-D3(BJ)": 41.7, "r²SCAN-D4": 34.6, "LC-ωPBE-D3(BJ)": 75.6, "ωB97M-V in C-PCM": 36.0}, {"member": "Si(SiH₃)(OH)₂–SiH₃", "ωB97M-V": 31.4, "PBE0-D3(BJ)": 34.6, "r²SCAN-D4": 27.4, "LC-ωPBE-D3(BJ)": 59.3, "ωB97M-V in C-PCM": 21.7}, {"member": "Si(SiH₃)₂(OH)–SiH₃", "ωB97M-V": 39.8, "PBE0-D3(BJ)": 40.4, "r²SCAN-D4": 32.9, "LC-ωPBE-D3(BJ)": 69.0, "ωB97M-V in C-PCM": 29.2}], "agreement": {"margin": 4.0, "all methods": {"on_each_member's_sign": {"agree": 3, "disagree": 0}, "on_each_pair's_order": {"agree": 2, "disagree": 0, "too_close_to_tell": 1}}, "PBE0-D3(BJ) against ωB97M-V": {"on_each_member's_sign": {"agree": 3, "disagree": 0}, "on_each_pair's_order": {"agree": 2, "disagree": 0, "too_close_to_tell": 1}, "mean_difference": 0.133, "mean_absolute_difference_as_percent_of_the_mean_size": 6.2, "mean_absolute_difference_in_changes_between_members_as_percent_of_their_mean_size": 48.2}, "r²SCAN-D4 against ωB97M-V": {"on_each_member's_sign": {"agree": 3, "disagree": 0}, "on_each_pair's_order": {"agree": 2, "disagree": 0, "too_close_to_tell": 1}, "mean_difference": -7.13, "mean_absolute_difference_as_percent_of_the_mean_size": 18.4, "mean_absolute_difference_in_changes_between_members_as_percent_of_their_mean_size": 47.4}, "LC-ωPBE-D3(BJ) against ωB97M-V": {"on_each_member's_sign": {"agree": 3, "disagree": 0}, "on_each_pair's_order": {"agree": 3, "disagree": 0}, "mean_difference": 29.2, "mean_absolute_difference_as_percent_of_the_mean_size": 75.3, "mean_absolute_difference_in_changes_between_members_as_percent_of_their_mean_size": 19.0}, "ωB97M-V in C-PCM against ωB97M-V": {"on_each_member's_sign": {"agree": 3, "disagree": 0}, "on_each_pair's_order": {"agree": 3, "disagree": 0}, "mean_difference": -9.8, "mean_absolute_difference_as_percent_of_the_mean_size": 25.3, "mean_absolute_difference_in_changes_between_members_as_percent_of_their_mean_size": 10.9}}}]}